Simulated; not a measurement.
{"material": "P6₃/mmc YSF(10-10) on P4mm BaTiO₃(110)", "family": "junctions of semiconductors and insulators", "design": {"substrate": "BaTiO3", "film": "YSF", "fit": 1}, "method": "One abrupt interface between two stoichiometric slabs in vacuum, at 0 K, with the film strained to the substrate. Indices are on the axes of each space group's standard setting. Each crystal was relaxed beforehand in r²SCAN+rVV10 in VASP. The learned potential PET-MAD ranked its faces and endings, and with D3 chose the arrangement, and but for magnetic metals and some other magnets set the film's thinning and inner displacements and each slab's far face, which DFT holds as they are. r²SCAN+rVV10 in our DFT code (PAW, 480 eV, dipole correction) relaxed up to 6 Å on each side of the interface, and the same atoms of each slab alone, for up to three pairs of endings. The values are those of the pair with the highest work of separation less the cost of its two cuts, which is the potential's less what the bare slabs gain in DFT. Band edges are those of the unstrained bulk crystals in HSE06, plus any spin–orbit shift from r²SCAN in VASP, lined up by the atoms' potentials in each slab's middle, and followed to the interface along any field there.", "check_against_measurements": {"summary": "The valence offsets were compared with published measurements on 103 pairs, whatever face was measured, and the conduction offsets on 40, many of them derived from measured gaps. They were 0.91 and 0.93 eV off (root mean square). Half of the valence offsets were within 0.38 eV, but 19 missed by over 1 eV, and the worst by 3.9 eV. Sorted afterwards, those with a face that is said to be made neutral by a partly filled plane, or with a warning of a field, did no better than predicting no change, and those with a gap of over 6 eV were about 1.2 eV off. The work and the dipole are unchecked. About a fifth of the library was added after this comparison: most of its magnets, ordered alloys and semimetals, every crystal of over 24 atoms, and those with Pr, Nd or a noble gas.", "properties": {"valence offset": {"bar": "missed, with a mean error in a change of 0.92 eV, against a bar of 0.35 and 1.76 for predicting no change", "least_change_taken_as_resolved": "0.95 eV"}, "conduction offset": {"bar": "missed, with a mean error in a change of 0.70 eV, against a bar of 0.35 and 1.42 for predicting no change", "least_change_taken_as_resolved": "0.95 eV"}}}, "warnings": ["Nothing tests how far the two crystals would react in time, or whether this interface could be grown. Other faces, endings or oxygen contents can give very different values."], "caution": "Some of these results are doubtful; see the notes after them.", "substrate": {"formula": "BaTiO3", "space_group": "P4mm", "lattice_lengths_A": [3.976, 3.976, 4.038], "face": "(110)", "cells_in_the_ending": 1, "outer_planes_before_relaxing": "O, BaTiO at 1.4 Å, O₂ at 2.8 Å (the cut goes through a plane of O₂, and leaves it partly filled, with O)", "on_the_relaxed_bare_face": "each element's outermost atom lies at a depth of 0.0 Å for O, 1.0 Å for Ba and 1.2 Å for Ti", "hse06_gap_eV": 3.28, "r2scan_rvv10_gap_without_spin_orbit_coupling_eV": 2.21, "spin_orbit_coupling_included": true, "bare_ionisation_energy_eV": 6.91, "bare_electron_affinity_eV": 3.62}, "film": {"formula": "YSF", "space_group": "P6_3/mmc", "lattice_lengths_A": [4.027, 4.027, 16.708], "face": "(10-10)", "cells_in_the_ending": 1, "outer_planes_before_relaxing": "F, YS₂ at 1.2 Å, Y₂F₂ at 2.3 Å", "on_the_relaxed_bare_face": "each element's outermost atom lies at a depth of 0.0 Å for F, 0.8 Å for S and 1.0 Å for Y", "note": "The lattice lengths are the unstrained crystal's, and the bare levels the strained film's.", "hse06_gap_eV": 3.53, "r2scan_rvv10_gap_without_spin_orbit_coupling_eV": 2.94, "spin_orbit_coupling_included": true, "bare_ionisation_energy_eV": 7.03, "bare_electron_affinity_eV": 3.5}, "fit": "1 cell of YSF(10-10) on 3 of BaTiO₃(110), with [1-210] along [001], in 68.1 Å² and 177 atoms; the film is strained by +1.0% and +0.3% in the plane and −0.1% along its normal", "values": {"valence_offset_eV": 1.65, "conduction_offset_eV": 1.9, "work_of_separation_J_per_m2": 1.28, "shortest_distance_across_A": 1.97, "interface_dipole_eV": 1.77, "alignment": "staggered (type II), with the lower conduction edge in BaTiO₃ and the higher valence edge in YSF"}, "standard_errors": {}, "definitions": {"valence_offset_eV": "The film's valence edge less the substrate's.", "conduction_offset_eV": "The film's conduction edge less the substrate's.", "work_of_separation_J_per_m2": "The energy to part the interface into two relaxed slabs, with the film still strained.", "shortest_distance_across_A": "The shortest distance between an atom of the substrate and one of the film.", "interface_dipole_eV": "How far joining raises the film's levels against the substrate's, from where a common vacuum level puts them."}, "search": ["the learned potential PET-MAD, with D3's dispersion, relaxed 32 placings, and has a work of separation of 1.35 J/m² for this one", "BaTiO₃ ends, before relaxing and in one cell of its face, in O, BaTiO at 1.4 Å, O₂ at 2.8 Å (the cut goes through a plane of O₂, and leaves it partly filled, with O)", "YSF ends, before relaxing and in one cell of its face, in F, YS₂ at 1.2 Å, Y₂F₂ at 2.3 Å"], "other_endings": [], "bonding": "shortest distance across 1.97 Å (F–Ti, the film's atom first); contacts within 1.17 times their covalent radii and 0.7 Å of both atoms' shortest: F–Ti 1.5 per nm² at 1.97 Å, Y–O 7.3 per nm² at 2.26–2.92 Å, F–Ba 4.4 per nm² at 2.58–2.65 Å, S–Ba 2.9 per nm² at 2.94–3.10 Å", "structure": {"cell_A": [[4.038, 0.0, 0.0], [0.0, 16.869, 0.0], [0.0, 0.0, 56.0]], "symbols": "O Ba Ti O O O Ba Ti O O O Ba Ti O O O Ba Ti O O O Ba Ti O O O Ba Ti O O O Ba Ti O O O Ba Ti O O O Ba Ti O O O Ba Ti O O O Ba Ti O O O Ba Ti O O O Ba Ti O O O Ba Ti O O O Ba Ti O O O Ba Ti O O O Ba Ti O O O Ba Ti O O O Ba Ti O O O Ba Ti O O O Ba Ti O O F Y S S Y Y F F Y S S F Y S S F Y Y F F Y S S F Y S S F Y Y F F Y S S F Y S S F Y Y F F Y S S F Y S S F Y Y F F Y S S F Y S S F Y Y F F Y S S F", "substrate_atoms": 105, "positions_from_the_learned_potential_A": [[1.97, 1.4, 7.4], [4.04, 16.86, 8.42], [2.06, 2.59, 8.66], [3.96, 2.93, 8.58], [1.96, 4.35, 9.9], [1.98, 1.46, 10.07], [0.02, 2.79, 11.42], [2.1, 16.79, 11.37], [3.95, 16.86, 11.37], [1.97, 1.41, 12.8], [1.97, 4.22, 12.8], [0.01, 0.0, 14.2], [2.09, 2.81, 14.2], [3.95, 2.81, 14.2], [1.97, 4.22, 15.61], [1.97, 1.41, 15.61], [0.01, 2.81, 17.02], [2.09, 0.0, 17.02], [3.95, 0.0, 17.02], [1.97, 1.41, 18.42], [1.97, 4.22, 18.42], [0.01, 0.0, 19.83], [2.09, 2.81, 19.83], [3.95, 2.81, 19.83], [1.98, 4.2, 21.3], [1.96, 1.42, 21.26], [4.04, 2.87, 22.65], [2.09, 16.86, 22.6], [3.93, 0.04, 22.66], [1.98, 1.49, 24.08], [2.03, 4.35, 24.23], [3.99, 0.11, 25.5], [1.9, 2.72, 25.41], [0.05, 2.98, 25.48], [2.04, 1.64, 26.89], [1.97, 7.02, 7.4], [4.04, 5.62, 8.42], [2.06, 8.22, 8.66], [3.96, 8.55, 8.58], [1.96, 9.98, 9.9], [1.98, 7.08, 10.07], [0.02, 8.41, 11.42], [2.1, 5.54, 11.37], [3.95, 5.61, 11.37], [1.97, 7.03, 12.8], [1.97, 9.84, 12.8], [0.01, 5.62, 14.2], [2.09, 8.43, 14.2], [3.95, 8.43, 14.2], [1.97, 9.84, 15.61], [1.97, 7.03, 15.61], [0.01, 8.43, 17.02], [2.09, 5.62, 17.02], [3.95, 5.62, 17.02], [1.97, 7.03, 18.42], [1.97, 9.84, 18.42], [0.01, 5.62, 19.83], [2.09, 8.43, 19.83], [3.95, 8.43, 19.83], [1.98, 9.88, 21.2], [1.98, 7.07, 21.25], [0.02, 8.4, 22.62], [2.12, 5.6, 22.76], [3.95, 5.63, 22.69], [1.96, 7.02, 24.11], [1.96, 9.92, 23.95], [0.01, 5.74, 25.92], [2.11, 8.36, 25.42], [3.95, 8.49, 25.32], [1.96, 7.43, 26.96], [1.97, 12.64, 7.4], [4.04, 11.24, 8.42], [2.06, 13.84, 8.66], [3.96, 14.17, 8.58], [1.96, 15.6, 9.9], [1.98, 12.7, 10.07], [0.02, 14.04, 11.42], [2.1, 11.16, 11.37], [3.95, 11.24, 11.37], [1.97, 12.65, 12.8], [1.97, 15.46, 12.8], [0.01, 11.25, 14.2], [2.09, 14.06, 14.2], [3.95, 14.06, 14.2], [1.97, 15.46, 15.61], [1.97, 12.65, 15.61], [0.01, 14.06, 17.02], [2.09, 11.25, 17.02], [3.95, 11.25, 17.02], [1.97, 12.65, 18.42], [1.97, 15.46, 18.42], [0.01, 11.25, 19.83], [2.09, 14.06, 19.83], [3.95, 14.06, 19.83], [1.97, 15.5, 21.28], [1.97, 12.73, 21.21], [0.01, 14.05, 22.59], [2.09, 11.16, 22.59], [3.95, 11.29, 22.6], [1.97, 12.69, 24.02], [1.93, 15.62, 24.14], [0.0, 11.2, 25.45], [2.07, 13.99, 25.27], [3.93, 14.18, 25.43], [1.9, 13.14, 26.84], [3.95, 5.11, 48.6], [1.93, 4.93, 47.59], [1.94, 7.74, 47.66], [1.93, 2.19, 47.8], [3.95, 8.95, 46.46], [3.95, 1.14, 46.46], [3.95, 13.32, 46.43], [3.95, 4.3, 46.31], [1.93, 13.46, 45.29], [1.93, 10.64, 45.45], [1.94, 16.25, 45.51], [1.93, 5.39, 45.4], [3.95, 4.96, 44.19], [3.95, 7.72, 44.1], [3.95, 2.2, 44.03], [3.95, 13.86, 44.08], [1.93, 9.24, 43.05], [1.93, 0.68, 43.05], [1.93, 13.01, 43.08], [1.93, 4.78, 43.09], [3.95, 13.38, 41.88], [3.95, 10.62, 41.88], [3.95, 16.14, 41.88], [3.95, 4.94, 41.88], [1.93, 4.94, 40.72], [1.93, 7.71, 40.71], [1.93, 2.18, 40.71], [1.93, 13.38, 40.71], [3.95, 9.16, 39.55], [3.95, 0.73, 39.55], [3.95, 13.38, 39.56], [3.95, 4.94, 39.55], [1.93, 13.38, 38.39], [1.93, 10.62, 38.4], [1.93, 16.14, 38.4], [1.93, 4.94, 38.4], [3.95, 4.94, 37.23], [3.95, 7.71, 37.23], [3.95, 2.18, 37.23], [3.95, 13.38, 37.23], [1.93, 9.16, 36.07], [1.93, 0.73, 36.07], [1.93, 13.38, 36.07], [1.93, 4.94, 36.07], [3.95, 13.38, 34.91], [3.95, 10.62, 34.91], [3.95, 16.14, 34.91], [3.95, 4.94, 34.91], [1.93, 4.94, 33.75], [1.93, 7.71, 33.75], [1.93, 2.18, 33.75], [1.93, 13.38, 33.75], [3.96, 9.18, 32.48], [3.97, 0.69, 32.53], [3.95, 12.98, 32.65], [3.9, 4.96, 32.52], [1.94, 13.3, 31.5], [1.94, 10.54, 31.39], [1.96, 16.16, 31.44], [1.86, 4.95, 31.02], [3.86, 4.98, 30.23], [3.99, 7.64, 30.1], [4.03, 2.26, 30.23], [3.96, 13.7, 30.45], [1.96, 9.06, 28.74], [2.01, 0.86, 28.98], [1.94, 13.34, 29.26], [3.22, 4.84, 28.2], [3.96, 13.43, 28.2], [3.98, 10.8, 28.56], [4.03, 16.08, 28.32], [1.98, 9.98, 26.57]], "relaxed_positions_A": [[1.97, 1.4, 7.4], [4.04, 16.86, 8.42], [2.06, 2.59, 8.66], [3.96, 2.93, 8.58], [1.96, 4.35, 9.9], [1.98, 1.46, 10.07], [0.02, 2.79, 11.42], [2.1, 16.79, 11.37], [3.95, 16.86, 11.37], [1.97, 1.41, 12.8], [1.97, 4.22, 12.8], [0.01, 0.0, 14.2], [2.09, 2.81, 14.2], [3.95, 2.81, 14.2], [1.97, 4.22, 15.61], [1.97, 1.41, 15.61], [0.01, 2.81, 17.02], [2.09, 0.0, 17.02], [3.95, 0.0, 17.02], [1.97, 1.41, 18.42], [1.97, 4.22, 18.42], [0.01, 0.0, 19.83], [2.09, 2.81, 19.83], [3.95, 2.81, 19.83], [1.98, 4.2, 21.29], [1.96, 1.42, 21.25], [4.04, 2.87, 22.65], [2.09, 16.86, 22.6], [3.93, 0.04, 22.64], [1.98, 1.48, 24.06], [2.03, 4.36, 24.22], [3.99, 0.11, 25.48], [1.91, 2.71, 25.41], [0.06, 2.96, 25.46], [2.04, 1.63, 26.87], [1.97, 7.02, 7.4], [4.04, 5.62, 8.42], [2.06, 8.22, 8.66], [3.96, 8.55, 8.58], [1.96, 9.98, 9.9], [1.98, 7.08, 10.07], [0.02, 8.41, 11.42], [2.1, 5.54, 11.37], [3.95, 5.61, 11.37], [1.97, 7.03, 12.8], [1.97, 9.84, 12.8], [0.01, 5.62, 14.2], [2.09, 8.43, 14.2], [3.95, 8.43, 14.2], [1.97, 9.84, 15.61], [1.97, 7.03, 15.61], [0.01, 8.43, 17.02], [2.09, 5.62, 17.02], [3.95, 5.62, 17.02], [1.97, 7.03, 18.42], [1.97, 9.84, 18.42], [0.01, 5.62, 19.83], [2.09, 8.43, 19.83], [3.95, 8.43, 19.83], [1.97, 9.88, 21.19], [1.98, 7.07, 21.24], [0.02, 8.4, 22.62], [2.12, 5.6, 22.76], [3.95, 5.63, 22.68], [1.97, 7.02, 24.08], [1.97, 9.92, 23.95], [0.01, 5.74, 25.91], [2.11, 8.35, 25.42], [3.96, 8.47, 25.31], [1.97, 7.4, 26.93], [1.97, 12.64, 7.4], [4.04, 11.24, 8.42], [2.06, 13.84, 8.66], [3.96, 14.17, 8.58], [1.96, 15.6, 9.9], [1.98, 12.7, 10.07], [0.02, 14.04, 11.42], [2.1, 11.16, 11.37], [3.95, 11.24, 11.37], [1.97, 12.65, 12.8], [1.97, 15.46, 12.8], [0.01, 11.25, 14.2], [2.09, 14.06, 14.2], [3.95, 14.06, 14.2], [1.97, 15.46, 15.61], [1.97, 12.65, 15.61], [0.01, 14.06, 17.02], [2.09, 11.25, 17.02], [3.95, 11.25, 17.02], [1.97, 12.65, 18.42], [1.97, 15.46, 18.42], [0.01, 11.25, 19.83], [2.09, 14.06, 19.83], [3.95, 14.06, 19.83], [1.97, 15.5, 21.27], [1.97, 12.73, 21.2], [0.01, 14.05, 22.59], [2.09, 11.17, 22.6], [3.95, 11.29, 22.59], [1.97, 12.68, 24.01], [1.93, 15.62, 24.13], [0.0, 11.19, 25.46], [2.07, 13.99, 25.26], [3.93, 14.17, 25.4], [1.89, 13.13, 26.83], [3.96, 5.11, 48.6], [1.94, 4.92, 47.59], [1.94, 7.73, 47.66], [1.94, 2.18, 47.79], [3.96, 8.94, 46.46], [3.96, 1.13, 46.46], [3.95, 13.32, 46.42], [3.95, 4.3, 46.3], [1.93, 13.45, 45.29], [1.94, 10.64, 45.45], [1.94, 16.24, 45.51], [1.93, 5.39, 45.39], [3.95, 4.96, 44.18], [3.96, 7.71, 44.1], [3.96, 2.2, 44.03], [3.96, 13.86, 44.08], [1.94, 9.23, 43.05], [1.94, 0.67, 43.05], [1.94, 13.01, 43.08], [1.93, 4.78, 43.08], [3.95, 13.37, 41.87], [3.95, 10.61, 41.87], [3.96, 16.13, 41.87], [3.95, 4.94, 41.87], [1.94, 4.94, 40.71], [1.94, 7.7, 40.71], [1.94, 2.18, 40.71], [1.94, 13.37, 40.71], [3.96, 9.15, 39.55], [3.95, 0.72, 39.55], [3.95, 13.37, 39.55], [3.95, 4.94, 39.55], [1.94, 13.37, 38.39], [1.93, 10.61, 38.39], [1.94, 16.13, 38.39], [1.94, 4.94, 38.39], [3.95, 4.94, 37.23], [3.96, 7.7, 37.22], [3.95, 2.18, 37.23], [3.95, 13.37, 37.23], [1.94, 9.15, 36.07], [1.94, 0.72, 36.07], [1.94, 13.37, 36.07], [1.94, 4.94, 36.07], [3.95, 13.37, 34.91], [3.95, 10.61, 34.91], [3.96, 16.13, 34.91], [3.95, 4.94, 34.91], [1.94, 4.94, 33.75], [1.94, 7.7, 33.74], [1.94, 2.18, 33.74], [1.94, 13.37, 33.74], [3.96, 9.18, 32.5], [3.97, 0.69, 32.55], [3.96, 13.01, 32.65], [3.91, 4.94, 32.52], [1.94, 13.3, 31.52], [1.95, 10.53, 31.39], [1.96, 16.15, 31.43], [1.87, 4.95, 31.04], [3.87, 4.97, 30.25], [3.99, 7.64, 30.1], [4.03, 2.26, 30.22], [3.96, 13.65, 30.44], [1.96, 9.07, 28.78], [2.01, 0.84, 28.99], [1.94, 13.4, 29.26], [3.26, 4.83, 28.2], [3.95, 13.43, 28.22], [3.98, 10.8, 28.53], [4.03, 16.09, 28.28], [1.98, 9.95, 26.57]], "largest_force_eV_per_A": 0.014}, "notes_on_the_results": {"warnings": ["BaTiO₃'s bare levels, and so the dipole, are those of its partly filled plane, and may be far from a real surface's. So may the line-up, where the crystals hardly bond.", "The joined cell has rearranged, moving an atom of F in YSF by 3.4 Å, and another search could end elsewhere.", "The crystals have begun to react or mix, and the values include that. These atoms have lost at least half of their shortest bonds to their own crystal, and are bonded to the other: 1 F of YSF (from Y to Ba) and 1 F of YSF (from Y to Ti)."]}, "run_times": ["structure search with the learned potential PET-MAD and D3 (177 atoms): 403 s on 16 vCPUs (AMD EPYC).", "r²SCAN+rVV10 potentials and edges of a bulk crystal in our DFT code, 2 runs (5 to 12 atoms): 7 s each on 16 vCPUs (AMD EPYC, Intel Xeon).", "HSE06 band edges of a bulk crystal in our DFT code, 2 runs (5 to 12 atoms): 9 to 14 s each on 16 vCPUs (AMD EPYC, Intel Xeon).", "r²SCAN+rVV10 relaxation of a slab in our DFT code, 3 runs (72 to 177 atoms): 89 to 1,464 s each on 16 vCPUs (AMD EPYC, Intel Xeon).", "r²SCAN+rVV10 single point of a slab in our DFT code, 3 runs (72 to 177 atoms): 60 to 227 s each on 16 vCPUs (AMD EPYC)."]}